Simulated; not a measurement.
{"material": "Cmc2₁ Mg₂PN₃(100) on P6₃/mmc MoS₂(0001)", "family": "junctions of semiconductors and insulators", "design": {"substrate": "MoS2", "film": "Mg2PN3", "fit": 1}, "method": "One abrupt interface between two stoichiometric slabs in vacuum, at 0 K, with the film strained to the substrate. Indices are on the axes of each space group's standard setting. Each crystal was relaxed beforehand in r²SCAN+rVV10 in VASP. The learned potential PET-MAD ranked its faces and endings, and with D3 chose the arrangement, and but for magnetic metals and some other magnets set the film's thinning and inner displacements and each slab's far face, which DFT holds as they are. r²SCAN+rVV10 in our DFT code (PAW, 480 eV, dipole correction) relaxed up to 6 Å on each side of the interface, and the same atoms of each slab alone, for up to three pairs of endings. The values are those of the pair with the highest work of separation less the cost of its two cuts, which is the potential's less what the bare slabs gain in DFT. Band edges are those of the unstrained bulk crystals in HSE06, plus any spin–orbit shift from r²SCAN in VASP, lined up by the atoms' potentials in each slab's middle, and followed to the interface along any field there.", "check_against_measurements": {"summary": "The valence offsets were compared with published measurements on 103 pairs, whatever face was measured, and the conduction offsets on 40, many of them derived from measured gaps. They were 0.91 and 0.93 eV off (root mean square). Half of the valence offsets were within 0.38 eV, but 19 missed by over 1 eV, and the worst by 3.9 eV. Sorted afterwards, those with a face that is said to be made neutral by a partly filled plane, or with a warning of a field, did no better than predicting no change, and those with a gap of over 6 eV were about 1.2 eV off. The work and the dipole are unchecked. About a fifth of the library was added after this comparison: most of its magnets, ordered alloys and semimetals, every crystal of over 24 atoms, and those with Pr, Nd or a noble gas.", "properties": {"valence offset": {"bar": "missed, with a mean error in a change of 0.92 eV, against a bar of 0.35 and 1.76 for predicting no change", "least_change_taken_as_resolved": "0.95 eV"}, "conduction offset": {"bar": "missed, with a mean error in a change of 0.70 eV, against a bar of 0.35 and 1.42 for predicting no change", "least_change_taken_as_resolved": "0.95 eV"}}}, "warnings": ["Nothing tests how far the two crystals would react in time, or whether this interface could be grown. Other faces, endings or oxygen contents can give very different values."], "substrate": {"formula": "MoS2", "space_group": "P6_3/mmc", "lattice_lengths_A": [3.175, 3.175, 12.402], "face": "(0001)", "cells_in_the_ending": 1, "outer_planes_before_relaxing": "S, Mo at 1.6 Å", "on_the_relaxed_bare_face": "each element's outermost atom lies at a depth of 0.0 Å for S and 1.6 Å for Mo", "hse06_gap_eV": 1.45, "r2scan_rvv10_gap_without_spin_orbit_coupling_eV": 1.01, "spin_orbit_coupling_included": true, "bare_ionisation_energy_eV": 5.73, "bare_electron_affinity_eV": 4.29}, "film": {"formula": "Mg2PN3", "space_group": "Cmc2_1", "lattice_lengths_A": [9.699, 5.637, 4.687], "face": "(100)", "cells_in_the_ending": 1, "outer_planes_before_relaxing": "Mg₂N₂, P₂N₂ at 1.6 Å, Mg₂N₂ at 3.1 Å", "on_the_relaxed_bare_face": "each element's outermost atom lies at a depth of 0.0 Å for Mg, 0.1 Å for N and 1.5 Å for P", "note": "The lattice lengths are the unstrained crystal's, and the bare levels the strained film's.", "hse06_gap_eV": 5.15, "r2scan_rvv10_gap_without_spin_orbit_coupling_eV": 4.32, "spin_orbit_coupling_included": false, "bare_ionisation_energy_eV": 4.35, "bare_electron_affinity_eV": -0.8}, "fit": "2 cells of Mg₂PN₃(100) on 6 of MoS₂(0001), with [010] along [1-100], in 52.4 Å² and 168 atoms; the film is strained by +1.6% and −2.5% in the plane and +0.5% along its normal", "values": {"valence_offset_eV": 0.57, "conduction_offset_eV": 4.27, "work_of_separation_J_per_m2": 0.49, "shortest_distance_across_A": 2.74, "interface_dipole_eV": -0.81, "alignment": "staggered (type II), with the lower conduction edge in MoS₂ and the higher valence edge in Mg₂PN₃"}, "standard_errors": {}, "definitions": {"valence_offset_eV": "The film's valence edge less the substrate's.", "conduction_offset_eV": "The film's conduction edge less the substrate's.", "work_of_separation_J_per_m2": "The energy to part the interface into two relaxed slabs, with the film still strained.", "shortest_distance_across_A": "The shortest distance between an atom of the substrate and one of the film.", "interface_dipole_eV": "How far joining raises the film's levels against the substrate's, from where a common vacuum level puts them."}, "search": ["the learned potential PET-MAD, with D3's dispersion, relaxed 32 placings, and has a work of separation of 0.73 J/m² for this one", "MoS₂ ends, before relaxing and in one cell of its face, in S, Mo at 1.6 Å", "Mg₂PN₃ ends, before relaxing and in one cell of its face, in Mg₂N₂, P₂N₂ at 1.6 Å, Mg₂N₂ at 3.1 Å"], "other_endings": [], "bonding": "shortest distance across 2.74 Å (Mg–S, the film's atom first); contacts within 1.17 times their covalent radii and 0.7 Å of both atoms' shortest: Mg–S 3.8 per nm² at 2.74–2.79 Å", "structure": {"cell_A": [[0.0, 5.499, 0.0], [-9.524, 0.0, 0.0], [0.0, 0.0, 56.0]], "symbols": "S Mo S S Mo S S Mo S S Mo S S Mo S S Mo S S Mo S S Mo S S Mo S S Mo S S Mo S S Mo S S Mo S S Mo S S Mo S S Mo S S Mo S S Mo S S Mo S S Mo S S Mo S S Mo S S Mo S S Mo S Mg Mg N N P P N N N N Mg Mg Mg Mg N N P P N N N N Mg Mg Mg Mg N N P P N N N N Mg Mg Mg Mg N N P P N N N N Mg Mg Mg Mg N N P P N N N N Mg Mg Mg Mg N N P P N N N N Mg Mg Mg Mg N N P P N N N N Mg Mg Mg Mg N N P P N N N N Mg Mg", "substrate_atoms": 72, "positions_from_the_learned_potential_A": [[-4.76, 0.92, 6.98], [-6.35, 1.83, 8.54], [-4.76, 0.92, 10.09], [-6.35, 1.83, 13.14], [-4.76, 0.92, 14.7], [-6.35, 1.83, 16.25], [-4.76, 0.92, 19.34], [-6.35, 1.83, 20.9], [-4.76, 0.92, 22.45], [-6.37, 1.83, 25.44], [-4.75, 0.9, 26.96], [-6.28, 1.83, 28.54], [-6.35, 3.67, 6.98], [-7.94, 4.58, 8.54], [-6.35, 3.67, 10.09], [-7.94, 4.58, 13.14], [-6.35, 3.67, 14.7], [-7.94, 4.58, 16.25], [-6.35, 3.67, 19.34], [-7.94, 4.58, 20.9], [-6.35, 3.67, 22.45], [-7.95, 4.59, 25.48], [-6.33, 3.66, 27.0], [-7.89, 4.58, 28.59], [-1.59, 0.92, 6.98], [-3.18, 1.83, 8.54], [-1.59, 0.92, 10.09], [-3.17, 1.83, 13.14], [-1.59, 0.92, 14.7], [-3.17, 1.83, 16.25], [-1.59, 0.92, 19.34], [-3.17, 1.83, 20.9], [-1.59, 0.92, 22.45], [-3.15, 1.82, 25.42], [-1.6, 0.91, 27.02], [-3.2, 1.83, 28.53], [-3.18, 3.67, 6.98], [-4.76, 4.58, 8.54], [-3.18, 3.67, 10.09], [-4.76, 4.58, 13.14], [-3.17, 3.67, 14.7], [-4.76, 4.58, 16.25], [-3.17, 3.67, 19.34], [-4.76, 4.58, 20.9], [-3.17, 3.67, 22.45], [-4.76, 4.56, 25.4], [-3.18, 3.65, 26.97], [-4.74, 4.57, 28.51], [-7.94, 0.92, 6.98], [-0.0, 1.83, 8.54], [-7.94, 0.92, 10.09], [-0.0, 1.83, 13.14], [-7.94, 0.92, 14.7], [-0.0, 1.83, 16.25], [-7.94, 0.92, 19.34], [-0.0, 1.83, 20.9], [-7.94, 0.92, 22.45], [-9.51, 1.85, 25.49], [-7.92, 0.92, 27.04], [-0.02, 1.83, 28.58], [-0.0, 3.67, 6.98], [-1.59, 4.58, 8.54], [-0.0, 3.67, 10.09], [-1.59, 4.58, 13.14], [-0.0, 3.67, 14.7], [-1.59, 4.58, 16.25], [-0.0, 3.67, 19.34], [-1.59, 4.58, 20.9], [-0.0, 3.67, 22.45], [-1.56, 4.58, 25.46], [-0.0, 3.68, 27.06], [-1.64, 4.58, 28.58], [-2.85, 2.71, 49.02], [-5.23, 4.53, 49.02], [-4.92, 2.54, 48.92], [-2.54, 4.69, 48.91], [-2.88, 5.46, 47.54], [-0.5, 1.78, 47.54], [-4.56, 0.25, 47.51], [-2.17, 1.49, 47.51], [-2.52, 4.7, 46.14], [-4.9, 2.53, 46.14], [-5.18, 4.55, 45.91], [-2.8, 2.68, 45.91], [-2.8, 5.44, 44.24], [-5.18, 1.79, 44.24], [-4.9, 5.28, 44.01], [-2.52, 1.96, 44.01], [-2.88, 2.73, 42.64], [-0.5, 4.51, 42.64], [-4.56, 2.99, 42.64], [-2.18, 4.25, 42.64], [-2.52, 1.96, 41.27], [-4.9, 5.28, 41.27], [-5.18, 1.79, 41.04], [-2.8, 5.44, 41.04], [-2.8, 2.69, 39.36], [-5.18, 4.54, 39.36], [-4.9, 2.53, 39.14], [-2.52, 4.71, 39.14], [-2.88, 5.47, 37.77], [-0.5, 1.76, 37.77], [-4.56, 0.24, 37.77], [-2.18, 1.5, 37.77], [-2.52, 4.71, 36.4], [-4.9, 2.53, 36.4], [-5.2, 4.54, 36.16], [-2.81, 2.7, 36.16], [-2.84, 5.42, 34.48], [-5.1, 1.81, 34.43], [-4.93, 5.23, 34.28], [-2.6, 1.95, 34.29], [-2.83, 2.71, 32.85], [-0.48, 4.54, 32.91], [-4.52, 2.99, 32.79], [-2.15, 4.24, 32.96], [-2.34, 1.95, 31.55], [-4.79, 5.37, 31.54], [-5.31, 1.8, 31.26], [-2.67, 5.46, 31.31], [-7.62, 2.71, 49.02], [-0.47, 4.53, 49.02], [-0.16, 2.54, 48.92], [-7.3, 4.69, 48.91], [-7.64, 5.46, 47.54], [-5.26, 1.78, 47.54], [-9.32, 0.25, 47.51], [-6.94, 1.49, 47.51], [-7.29, 4.7, 46.14], [-0.14, 2.53, 46.14], [-0.42, 4.55, 45.91], [-7.56, 2.68, 45.91], [-7.56, 5.44, 44.24], [-0.42, 1.79, 44.24], [-0.14, 5.28, 44.01], [-7.28, 1.96, 44.01], [-7.65, 2.73, 42.64], [-5.26, 4.51, 42.64], [-9.32, 2.99, 42.64], [-6.94, 4.25, 42.64], [-7.28, 1.96, 41.27], [-0.14, 5.28, 41.27], [-0.42, 1.79, 41.04], [-7.56, 5.44, 41.04], [-7.56, 2.69, 39.36], [-0.42, 4.54, 39.36], [-0.14, 2.53, 39.14], [-7.28, 4.71, 39.14], [-7.65, 5.47, 37.77], [-5.26, 1.76, 37.77], [-9.32, 0.24, 37.77], [-6.94, 1.5, 37.77], [-7.28, 4.71, 36.4], [-0.14, 2.53, 36.4], [-0.41, 4.55, 36.14], [-7.55, 2.69, 36.14], [-7.49, 5.45, 34.44], [-0.48, 1.79, 34.48], [-0.09, 5.31, 34.29], [-7.2, 1.98, 34.28], [-7.62, 2.7, 32.89], [-5.21, 4.54, 32.83], [-9.29, 3.01, 32.97], [-6.9, 4.23, 32.8], [-7.39, 1.86, 31.54], [-0.18, 5.29, 31.53], [-0.29, 1.82, 31.32], [-7.67, 5.36, 31.24]], "relaxed_positions_A": [[-4.76, 0.92, 6.98], [-6.35, 1.83, 8.54], [-4.76, 0.92, 10.09], [-6.35, 1.83, 13.14], [-4.76, 0.92, 14.7], [-6.35, 1.83, 16.25], [-4.76, 0.92, 19.34], [-6.35, 1.83, 20.9], [-4.76, 0.92, 22.45], [-6.36, 1.82, 25.49], [-4.75, 0.89, 27.0], [-6.29, 1.82, 28.59], [-6.35, 3.67, 6.98], [-7.94, 4.58, 8.54], [-6.35, 3.67, 10.09], [-7.94, 4.58, 13.14], [-6.35, 3.67, 14.7], [-7.94, 4.58, 16.25], [-6.35, 3.67, 19.34], [-7.94, 4.58, 20.9], [-6.35, 3.67, 22.45], [-7.95, 4.58, 25.53], [-6.33, 3.66, 27.04], [-7.9, 4.57, 28.64], [-1.59, 0.92, 6.98], [-3.18, 1.83, 8.54], [-1.59, 0.92, 10.09], [-3.17, 1.83, 13.14], [-1.59, 0.92, 14.7], [-3.17, 1.83, 16.25], [-1.59, 0.92, 19.34], [-3.17, 1.83, 20.9], [-1.59, 0.92, 22.45], [-3.15, 1.81, 25.47], [-1.6, 0.9, 27.06], [-3.2, 1.82, 28.58], [-3.18, 3.67, 6.98], [-4.76, 4.58, 8.54], [-3.18, 3.67, 10.09], [-4.76, 4.58, 13.14], [-3.17, 3.67, 14.7], [-4.76, 4.58, 16.25], [-3.17, 3.67, 19.34], [-4.76, 4.58, 20.9], [-3.17, 3.67, 22.45], [-4.76, 4.55, 25.45], [-3.18, 3.65, 27.02], [-4.74, 4.57, 28.57], [-7.94, 0.92, 6.98], [-0.0, 1.83, 8.54], [-7.94, 0.92, 10.09], [0.0, 1.83, 13.14], [-7.94, 0.92, 14.7], [0.0, 1.83, 16.25], [-7.94, 0.92, 19.34], [0.0, 1.83, 20.9], [-7.94, 0.92, 22.45], [-9.51, 1.84, 25.54], [-7.92, 0.91, 27.09], [-0.01, 1.82, 28.64], [-0.0, 3.67, 6.98], [-1.59, 4.58, 8.54], [-0.0, 3.67, 10.09], [-1.59, 4.58, 13.14], [0.0, 3.67, 14.7], [-1.59, 4.58, 16.25], [0.0, 3.67, 19.34], [-1.59, 4.58, 20.9], [0.0, 3.67, 22.45], [-1.56, 4.57, 25.51], [-0.0, 3.67, 27.1], [-1.63, 4.57, 28.63], [-2.84, 2.71, 49.04], [-5.22, 4.54, 49.04], [-4.91, 2.55, 48.93], [-2.53, 4.7, 48.93], [-2.86, 5.46, 47.55], [-0.48, 1.79, 47.56], [-4.54, 0.26, 47.53], [-2.16, 1.5, 47.53], [-2.51, 4.71, 46.16], [-4.89, 2.54, 46.16], [-5.17, 4.56, 45.93], [-2.78, 2.69, 45.93], [-2.79, 5.45, 44.26], [-5.17, 1.8, 44.26], [-4.88, 5.28, 44.03], [-2.5, 1.97, 44.03], [-2.87, 2.73, 42.66], [-0.49, 4.52, 42.66], [-4.55, 3.0, 42.66], [-2.17, 4.26, 42.66], [-2.5, 1.97, 41.29], [-4.88, 5.28, 41.29], [-5.17, 1.8, 41.06], [-2.79, 5.45, 41.06], [-2.79, 2.7, 39.38], [-5.17, 4.55, 39.38], [-4.88, 2.53, 39.15], [-2.5, 4.72, 39.15], [-2.87, 5.48, 37.78], [-0.49, 1.77, 37.78], [-4.55, 0.25, 37.78], [-2.17, 1.51, 37.78], [-2.5, 4.72, 36.41], [-4.88, 2.53, 36.41], [-5.18, 4.55, 36.19], [-2.8, 2.7, 36.2], [-2.83, 5.43, 34.52], [-5.11, 1.82, 34.48], [-4.92, 5.25, 34.28], [-2.57, 1.96, 34.28], [-2.84, 2.72, 32.87], [-0.49, 4.53, 32.92], [-4.53, 2.99, 32.82], [-2.16, 4.25, 32.96], [-2.37, 1.97, 31.54], [-4.81, 5.36, 31.54], [-5.31, 1.79, 31.34], [-2.69, 5.48, 31.37], [-7.6, 2.71, 49.04], [-0.46, 4.54, 49.04], [-0.14, 2.55, 48.93], [-7.29, 4.7, 48.93], [-7.62, 5.46, 47.55], [-5.24, 1.79, 47.56], [-9.3, 0.26, 47.53], [-6.92, 1.5, 47.53], [-7.27, 4.71, 46.16], [-0.13, 2.54, 46.16], [-0.4, 4.56, 45.93], [-7.55, 2.69, 45.93], [-7.55, 5.45, 44.26], [-0.41, 1.8, 44.26], [-0.12, 5.28, 44.03], [-7.27, 1.97, 44.03], [-7.63, 2.73, 42.66], [-5.25, 4.52, 42.66], [-9.31, 3.0, 42.66], [-6.93, 4.26, 42.66], [-7.27, 1.97, 41.29], [-0.12, 5.28, 41.29], [-0.4, 1.8, 41.06], [-7.55, 5.45, 41.06], [-7.55, 2.7, 39.38], [-0.41, 4.55, 39.38], [-0.12, 2.53, 39.15], [-7.27, 4.72, 39.15], [-7.63, 5.48, 37.78], [-5.25, 1.77, 37.78], [-9.31, 0.25, 37.78], [-6.93, 1.51, 37.78], [-7.27, 4.72, 36.41], [-0.12, 2.53, 36.41], [-0.39, 4.56, 36.18], [-7.54, 2.69, 36.18], [-7.5, 5.45, 34.48], [-0.46, 1.8, 34.52], [-0.09, 5.32, 34.28], [-7.21, 1.99, 34.28], [-7.63, 2.72, 32.91], [-5.22, 4.53, 32.85], [-9.3, 3.01, 32.97], [-6.91, 4.24, 32.82], [-7.39, 1.9, 31.53], [-0.19, 5.28, 31.52], [-0.31, 1.82, 31.36], [-7.68, 5.39, 31.31]], "largest_force_eV_per_A": 0.017}, "run_times": ["structure search with the learned potential PET-MAD and D3 (168 atoms): 320 s on 16 vCPUs (AMD EPYC).", "r²SCAN+rVV10 potentials and edges of a bulk crystal in our DFT code, 2 runs (6 to 12 atoms): 5 to 14 s each on 16 vCPUs (Intel Xeon).", "HSE06 band edges of a bulk crystal in our DFT code, 2 runs (6 to 12 atoms): 6 to 14 s each on 16 vCPUs (AMD EPYC).", "r²SCAN+rVV10 relaxation of a slab in our DFT code, 3 runs (72 to 168 atoms): 44 to 483 s each on 16 vCPUs (Intel Xeon).", "r²SCAN+rVV10 single point of a slab in our DFT code, 3 runs (72 to 168 atoms): 33 to 123 s each on 16 vCPUs (Intel Xeon)."]}